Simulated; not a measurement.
{"formula": "Y8NiAu2", "space_group": "C2/m", "property": "magnetic ground state among collinear orders", "method": {"name": "r²SCAN", "program": "dft", "known_error": "On metals of V to Ni other than oxides and halides in our tests, it told rightly whether a magnet has a net moment or is an antiferromagnet in 82 of 96, made strong magnets' net moments 14% too large on average, and gave moments to 13 of 22 that have no magnetic order. Its competing phases and elements may have used any of our builds. Put on one zero, their energies agreed within 0.13 meV per atom in nine of ten, but about one magnetic run in fifty ended in another state."}, "notes": ["The moments are spins alone, and a site's is that within a sphere whose radius is about 0.4 of its atom's shortest bond.", "A label such as Y1 counts that element's sites, in the structure's order.", "The values with spin–orbit coupling rest on a further run, with no atom moved and the spins started along c. All the others leave it out.", "Plain r²SCAN's moments in the antiferromagnetic metals that we tested were about right where the measured ones are large, but 1 to 2 μB too high where those are about 2 μB or less. Plain r²SCAN also gives moments, small or large, to many metals that have no magnetic order."], "caution": "Some of these results are doubtful; see the notes after them.", "structure": {"cell": {"a": 17.559, "b": 5.119, "c": 6.799, "beta": 105.88}, "sites": [["Y", "4i", 0.089, 0, 0.438], ["Y", "4i", 0.1615, 0, 0.9683], ["Y", "4i", 0.297, 0, 0.6833], ["Y", "4i", 0.4689, 0, 0.2096], ["Ni", "2a", 0, 0, 0], ["Au", "4i", 0.3126, 0, 0.2757]], "relaxed_in": "r²SCAN", "starting_structure": "a guess, made by putting other elements into a known structure and scaling its cell"}, "values": {"magnetic_order": "antiferromagnetic", "kind_of_order_is_decided_in_this_method": true, "net_moment_μB_per_formula_unit": 0.0, "site_moments_μB": {"Y1": [0.14, -0.14], "Y4": [0.04, -0.04], "Ni": [0.55, -0.55]}, "with_spin_orbit": {"sizes_of_spin_moments_μB": {"Ni": 0.56}}, "without_it_on_the_same_k_points": {"sizes_of_spin_moments_μB": {"Ni": 0.56}}, "list_of_orders": [{"order": "the ground state's order", "energy_meV_per_magnetic_atom": -3.8}, {"order": "parallel spins", "energy_meV_per_magnetic_atom": 0}, {"order": "spins opposed in half of the Y1–Y1 pairs at 5.12 Å, half of the Ni–Ni pairs at 5.12 Å and none at 6.80 Å", "energy_meV_per_magnetic_atom": 17.8}]}, "ground_state": {"method": "r²SCAN", "program": "dft", "energy_above_hull_meV_per_atom": 62}, "notes_on_the_results": {"notes": ["By their coarse meshes of k-points, the list's energies can be several meV off.", "Spins are parallel out to 8.51 Å, and opposed in all of the Ni–Ni pairs at 9.14 Å and in all at 9.86 Å. The spins form alternating (100) layers, 8.4 Å apart.", "This is the lowest state found from eight collinear starts. The list's distances and energies, per Ni, are from rougher runs with fewer k-points, on the structure relaxed from parallel spins. With the full k-points, and relaxed only where that promised a gain, this state lies 5.4 meV per Ni below parallel spins. Relaxing this order promised next to no gain, so its structure is the one to which the parallel start relaxed. The list leaves out further states, from +32 up."]}}